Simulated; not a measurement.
{"material": "P2₁2₁2₁ Rb₂Se₅(001) on R-3m Sb₂Te₂Se(0001)", "family": "junctions of semiconductors and insulators", "design": {"substrate": "Sb2Te2Se", "film": "Rb2Se5", "fit": 1}, "method": "Our DFT code. r²SCAN+rVV10 with PAW at 480 eV and a dipole correction, on two stoichiometric slabs that meet at one interface, in vacuum. A metal's slab is about 12 Å thick, and another's about 18 to 22 Å, or less in the densest crystals. The learned potential PET-MAD, with D3, thins the strained film, relaxes each slab's far face, and searches the placings of a few stored endings. It moves a magnetic metal, and some other magnets, only as a whole, and those thin as a usual metal does. For up to three pairs of endings, DFT then relaxes up to 6 Å on each side of the interface, with the rest of the film rigid, and the same atoms of each slab alone. The values are those of the pair with the highest work of separation less the cost of its two cuts, which is the potential's less what the bare slabs gain in DFT. Band edges are the unstrained bulk crystals' in HSE06, plus spin–orbit shifts from r²SCAN in VASP where an element is as heavy as Cu (in a magnet, only with Se, Br, Te or I). They are lined up by the atoms' potentials in each slab's middle, and followed to the interface along any field there. Where a metal's carriers enter r²SCAN's own bands, they are read just behind the relaxed atoms. The crystals were relaxed once beforehand in VASP's r²SCAN+rVV10, and PET-MAD ranked their faces.", "check_against_measurements": {"summary": "The valence offsets were compared with published measurements on 103 pairs, whatever face was measured, and the conduction offsets on 40, many of them derived from measured gaps. They were 0.91 and 0.93 eV off (root mean square). Half of the valence offsets were within 0.38 eV, but 19 missed by over 1 eV, and the worst by 3.9 eV. Sorted afterwards, those with a face that is said to be made neutral by a partly filled plane, or with a warning of a field, did no better than predicting no change, and those with a gap of over 6 eV were about 1.2 eV off. The work and the dipole are unchecked. About a fifth of the library was added after this comparison: most of its magnets, ordered alloys and semimetals, every crystal of over 24 atoms, and those with Pr, Nd or a noble gas.", "properties": {"valence offset": {"bar": "missed, with a mean error in a change of 0.92 eV, against a bar of 0.35 and 1.76 for predicting no change", "least_change_taken_as_resolved": "0.95 eV"}, "conduction offset": {"bar": "missed, with a mean error in a change of 0.70 eV, against a bar of 0.35 and 1.42 for predicting no change", "least_change_taken_as_resolved": "0.95 eV"}}}, "known_limit": "Our DFT code often warns that a k-mesh, which is shifted off Γ, lacks the crystal's symmetry. For 107 bulk crystals with that warning, the HSE06 gaps were within 0.1 eV of VASP's. Its effect on the slabs is untested.", "no_result": "The band edges of bulk Rb₂Se₅ couldn't be calculated, so no DFT was run on the interface. The electrons did not reach self-consistency.", "run_times": ["r²SCAN+rVV10 potentials and edges of a bulk crystal in our DFT code, 2 runs (5 to 28 atoms): 9 to 22 s each on 16 vCPUs (AMD EPYC).", "HSE06 band edges of a bulk crystal in our DFT code (5 atoms): 10 s on 16 vCPUs (AMD EPYC).", "HSE06 band edges of a bulk crystal in our DFT code (28 atoms): 33 s on 60 vCPUs (AMD EPYC).", "structure search with the learned potential PET-MAD and D3 (276 atoms): 338 s on 16 vCPUs (AMD EPYC)."]}